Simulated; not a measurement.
{"series": "Adsorption of the compounds MCp2 on bare Cu₂O(111)", "what_changes": "the central atom M", "about": "These values are gathered from the members' own records, and the series may have further members that aren't given here. A pair of members is compared in the methods that have both. The methods disagree on it if two put it in opposite orders, each by more than any stated margin, and it's otherwise too close to tell if one is within that margin. Signs are counted likewise. A percentage is null where the mean size is within the margin. Agreement between methods doesn't show that they're right.", "quantities": [{"quantity": "adsorption energy, in eV", "methods_and_checks": ["Plane-wave PAW DFT, with one adsorbate in a periodic slab's cell. A learned potential proposed the poses, r²SCAN+rVV10 relaxed the best, and the other functionals took its lowest structure, which they relaxed again on metals and left as it was elsewhere, so another form may be lower in them. Each value is for the lowest structure found in which the adsorbate stays whole, counted from the clean slab and the free adsorbate, and is negative for binding. A member that reacted in every start, or in effect in its lowest structure, is missing. Reactions weren't searched for and no barrier was calculated, so a member with no remark on a lower product may be only metastable too. Members can also differ in their cell, as each one's coverage shows, and unlike surfaces in their slab's thickness and in how fully they're ended."], "members": [{"member": "MgCp2", "note": "0.8 per nm²; Mg bonded to the surface's O at 1.95 Å, with 7 Mg–C bonds much stretched, with 1 Cu–O bond of the slab opened; counted from another form of the clean slab, 0.12 eV below its first in r²SCAN+rVV10; its class is unchecked against measurements; its own record has a doubt", "r²SCAN+rVV10": -2.67, "rev-vdW-DF2": -2.38, "RPBE-D3": -3.12, "HSE06-D3": -2.69, "ωB97M-V": -2.25}, {"member": "CoCp2", "note": "0.8 per nm²; C bonded to the surface's Cu at 2.01 Å, with 5 Co–C bonds much stretched; counted from a metastable form of the clean slab; its class is unchecked against measurements; its own record has a doubt. ", "r²SCAN+rVV10": -1.74, "HSE06-D3": -2.32, "ωB97M-V": -2.18}, {"member": "RuCp2", "note": "0.8 per nm²; C bonded to the surface's Cu at 2.12 Å; counted from another form of the clean slab, 0.11 eV below its first in r²SCAN+rVV10; its class is unchecked against measurements", "r²SCAN+rVV10": -1.19, "rev-vdW-DF2": -0.92, "RPBE-D3": -1.17, "HSE06-D3": -1.29, "ωB97M-V": -1.19}]}]}